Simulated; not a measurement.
{"reaction": "Ru(C2H5)Cp(CO)2 + SiH2Cl2 → RuHCp(CO)2 + SiHCl2CH2CH3", "what": "Exchange of ligands in the gas: C2H5 on Ru changes places with H on the Si of SiH2Cl2.", "abbreviations": {"Cp": "cyclopentadienyl, C5H5"}, "about": "One reaction of two uncharged molecules in the gas. The first is a precursor for atomic layer or chemical vapour deposition, a fragment of one or the product of its earlier exchanges, and the other a co-reactant, etchant, by-product or radical that it may meet. Such reactions run where doses overlap, and are only analogues of those on a surface. The reaction was listed by rule, so the same pair may react faster in another way, and its molecules may never have been made. Each is taken as a monomer, though some, such as BH3 and many of Al's, dimerise. Formulas show which atoms are joined, and no multiple bonds.", "method": {"program": "PySCF 2.15.1, in Gaussian basis sets with density fitting. Elements beyond Kr have scalar-relativistic core potentials, and lighter ones no relativity.", "search": "The learned potential OrbMol-v2 searched each molecule's shapes, conformers and spins. It sought the path from random guesses with the bonds half made, and by drawing the free molecules together, and followed each saddle down on both sides. Isomers of one complex are taken to interconvert freely.", "structures": "The lowest few forms of each molecule and the lowest path's saddles were relaxed in ωB97X-D3(BJ), in def2-TZVP with def2-SVP on C and H. So were that path's intermediates, and the reactants' complex and the deepest one where the potential binds them by over 34 kJ/mol, in one whole spin. That functional also gave the harmonic vibrations (by finite differences), the dipoles, the Mayer bond orders and the Hirshfeld charges, whose free atoms are spherical, spin-restricted Hartree–Fock ones.", "energies": "Single points on those structures in def2-TZVPD, with no counterpoise correction. ωB97M-V is the main method, and each molecule has the spin that is lowest in it. Open shells are unrestricted, and so is a singlet saddle, pair's complex or molecule with a partly filled d shell, where ωB97X-D3(BJ) finds that lower. Those states were tested for stability only in that functional, from which the others start. The d⁰ molecules of Cr, Ru and Os were tested too, unless a doubt says otherwise, but are taken as open shells only where all four functionals prefer that by 8 kJ/mol or more, since exact exchange favours it. Other singlet molecules are restricted and untested. r²SCAN has no exact exchange, and usually puts barriers too low. Spin–orbit coupling is left out, but for the levels of free O, OH and halogen atoms, which are from separate first-order PBE0 runs in our DFT code.", "thermal_terms": "Ideal gases at 1 bar, of rigid rotors with unscaled harmonic vibrations, each in one conformer. The entropy of modes under about 100 cm⁻¹ is damped by Grimme's formula. All the methods share these terms.", "rates": "Transition-state theory from the free reactants over each saddle, with Eckart's tunnelling. That is in series with their meeting, as hard spheres 5 Å across, and with the products' parting, by detailed balance with such a meeting (or for a single product, with its falling apart at kT/h). They're forward rates, in the limit of high pressure, with any complex in a steady state. An error of 10 kJ/mol changes one eightfold at 300 °C. The shared entropies' error can be tenfold too, and isn't in the spread."}, "known_errors": ["Against measurements on small molecules, ωB97M-V missed three of our five marks. Its reaction enthalpies are off by 7 kJ/mol on average (8%) in 27 cases with no transition metal, which passed, and by 20 (24%) in 14 with one, which missed. Its 16 rates of abstraction are off threefold on average, which passed. Its 12 other rates are off twentyfold, and their changes between like cases by 106%, which missed. The worst are its only two of transition metals: Ti(NMe2)4 with NH3 is ten million times too slow, for no known reason, and Fe(CO)4 with H2, which changes spin, 20,000 times too fast. Its 20 activation energies are off by 7 kJ/mol (42%), which missed. In that order CCSD(T), which lacks that Ti case, is off by 6%, 16%, elevenfold, eightfold and 21%. Four more cases have no calculated rate. Nearly all the rates are of silanes and germanes, and none is of Mo, W, Ru, Rh or Ir, nor of an exchange between centres, a silylation, an addition to an oxo or a transfer of O.", "In 47 random cases with a rate, most of them small, a separate search from other random starts gave one over ten times higher in 1 (2%), by 300,000 times, and over ten times lower in 2.", "DFT refines only the potential's lowest saddle for a stage, unless that fails. "], "molecules": {"Ru(C2H5)Cp(CO)2": {"spin": "singlet", "reacting_bonds": ["Ru–C 2.13 Å, order 0.91"], "charges_e": ["Ru +0.33"], "dipole_D": 2.94, "symmetry_number": 1}, "SiH2Cl2": {"spin": "singlet", "reacting_bonds": ["Si–H 1.47 Å, order 0.94"], "charges_e": ["Si +0.35"], "dipole_D": 1.23, "symmetry_number": 2}, "RuHCp(CO)2": {"spin": "singlet", "reacting_bonds": ["Ru–H 1.58 Å, order 0.82"], "charges_e": ["Ru +0.26"], "dipole_D": 3.16, "symmetry_number": 1}, "SiHCl2CH2CH3": {"spin": "singlet", "reacting_bonds": ["Si–C 1.85 Å, order 1.10"], "charges_e": ["Si +0.36"], "dipole_D": 2.12, "symmetry_number": 1}}, "reaction_enthalpy_at_298_K_kJ_mol": {"ωB97M-V": -85.6, "PW6B95-D3(BJ)": -80.7, "PBE0-D3(BJ)": -85.4, "r²SCAN-D4": -81.3, "range": "4.9 kJ/mol, 6% of their mean size", "signs": "agree"}, "of_which_zero_point_kJ_mol": -0.4, "reaction_entropy_at_298_K_J_mol_K": 7.6, "ωB97M-V_reaction_free_energy_at_1_bar_kJ_mol": {"100 °C": -88.4, "200 °C": -89.2, "300 °C": -89.9, "400 °C": -90.7}, "paths": [{"whole_spin": "singlet", "tries": 288, "path": "The lowest found. A lower one may exist.", "stages": [{"saddle_between": "the reactants' complex and the products' complex, by descents on the potential, whose saddle is like this one", "imaginary_mode_cm-1": "186i", "enthalpy_over_the_free_reactants_at_298_K_kJ_mol": {"ωB97M-V": 169.0, "PW6B95-D3(BJ)": 162.6, "PBE0-D3(BJ)": 160.2, "r²SCAN-D4": 168.1, "range": "8.8 kJ/mol, 5% of their mean size", "signs": "agree"}, "of_which_zero_point_kJ_mol": 1.6, "entropy_at_298_K_J_mol_K": -192.1, "parting": ["Ru–C 2.35 Å, order 0.41", "Si–H 1.89 Å, order 0.26"], "forming": ["Ru–H 1.61 Å, order 0.63", "Si–C 2.14 Å, order 0.60"], "other_bonds_between_the_two": ["Ru–Si 2.41 Å, order 0.56"], "charge_on_the_first_reactants_atoms_e": 0.24, "structure_Å": "Ru 0.00 0.00 0.00; C -1.37 1.86 -0.45; H -0.80 2.14 0.44; H -2.40 2.06 -0.10; C -0.95 2.75 -1.62; H -0.52 2.19 -2.46; H -1.80 3.30 -2.03; H -0.20 3.49 -1.30; C -0.03 -0.72 2.11; H 0.65 -1.56 2.23; C -1.40 -0.78 1.69; H -1.95 -1.71 1.52; C -2.03 0.46 2.19; H -3.10 0.68 2.14; C -1.04 1.30 2.60; H -1.17 2.33 2.94; C 0.25 0.62 2.43; H 1.21 1.00 2.77; C 0.92 -1.63 -0.21; O 1.42 -2.63 -0.41; C 1.39 0.96 -0.90; O 2.23 1.53 -1.41; Cl -2.38 -2.14 -1.27; Si -2.20 -0.04 -0.99; H -3.43 0.13 -0.19; H -0.41 -0.32 -1.52; Cl -2.68 0.55 -2.92"}]}], "rates": {"°C": [100, 200, 300, 400], "log10_rate_constant_cm3_per_molecule_and_s": {"ωB97M-V": [-40.1, -35.0, -31.6, -29.2], "PW6B95-D3(BJ)": [-39.2, -34.3, -31.0, -28.7], "PBE0-D3(BJ)": [-38.9, -34.0, -30.8, -28.5], "r²SCAN-D4": [-40.0, -34.9, -31.5, -29.1], "range": [1.2, 1.0, 0.8, 0.7]}, "ωB97M-V_log10_chance_per_collision": [-30.6, -25.5, -22.1, -19.7], "ωB97M-V_limited_at_300_°C_by": "a saddle", "ωB97M-V_tunnelling_factor_at_the_highest_saddle": [1.0, 1.0, 1.0, 1.0]}, "doubts": ["Some of these results are doubtful; see the notes after them."], "notes_on_the_results": {"doubts": ["On the potential the singlet saddle's descent towards the reactants stops in a strained form, about 151 kJ/mol over them. The way between the two wasn't sought, so the barrier may be higher."]}, "run_times": ["search over shapes, conformers and spins, with the learned potential OrbMol-v2, 4 runs (5 to 22 atoms): 13 to 219 s each on 4 vCPUs (AMD EPYC, Intel Xeon).", "ωB97X-D3(BJ) relaxations and vibrations, and single points in four functionals, in PySCF, 3 runs (11 to 22 atoms): 283 to 4,046 s each on 8 vCPUs (AMD EPYC).", "ωB97X-D3(BJ) relaxations and vibrations, and single points in four functionals, in PySCF (5 atoms): 66 s on 4 vCPUs (AMD EPYC).", "search for a reaction's path, with the learned potential OrbMol-v2, 2 runs (27 atoms): 863 to 1,824 s each on 16 vCPUs (Intel Xeon).", "ωB97X-D3(BJ) saddle search and vibrations, and single points in four functionals, in PySCF (27 atoms): 3,378 s on 16 vCPUs (AMD EPYC)."]}